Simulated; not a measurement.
{"material": "P2₁/c As₂S₃(010) on Pbam PbZrO₃(100)", "family": "junctions of semiconductors and insulators", "design": {"substrate": "PbZrO3", "film": "As2S3", "fit": 1}, "method": "One abrupt interface between two stoichiometric slabs in vacuum, at 0 K, with the film strained to the substrate. Indices are on the axes of each space group's standard setting. Each crystal was relaxed beforehand in r²SCAN+rVV10 in VASP. The learned potential PET-MAD ranked its faces and endings, and with D3 chose the arrangement, and but for magnetic metals and some other magnets set the film's thinning and inner displacements and each slab's far face, which DFT holds as they are. r²SCAN+rVV10 in our DFT code (PAW, 480 eV, dipole correction) relaxed up to 6 Å on each side of the interface, and the same atoms of each slab alone, for up to three pairs of endings. The values are those of the pair with the highest work of separation less the cost of its two cuts, which is the potential's less what the bare slabs gain in DFT. Band edges are those of the unstrained bulk crystals in HSE06, plus any spin–orbit shift from r²SCAN in VASP, lined up by the atoms' potentials in each slab's middle, and followed to the interface along any field there.", "check_against_measurements": {"summary": "The valence offsets were compared with published measurements on 103 pairs, whatever face was measured, and the conduction offsets on 40, many of them derived from measured gaps. They were 0.91 and 0.93 eV off (root mean square). Half of the valence offsets were within 0.38 eV, but 19 missed by over 1 eV, and the worst by 3.9 eV. Sorted afterwards, those with a face that is said to be made neutral by a partly filled plane, or with a warning of a field, did no better than predicting no change, and those with a gap of over 6 eV were about 1.2 eV off. The work and the dipole are unchecked. About a fifth of the library was added after this comparison: most of its magnets, ordered alloys and semimetals, every crystal of over 24 atoms, and those with Pr, Nd or a noble gas.", "properties": {"valence offset": {"bar": "missed, with a mean error in a change of 0.92 eV, against a bar of 0.35 and 1.76 for predicting no change", "least_change_taken_as_resolved": "0.95 eV"}, "conduction offset": {"bar": "missed, with a mean error in a change of 0.70 eV, against a bar of 0.35 and 1.42 for predicting no change", "least_change_taken_as_resolved": "0.95 eV"}}}, "warnings": ["Only those faces of PbZrO₃ that have small cells were tried, so it may have one of lower energy.", "Nothing tests how far the two crystals would react in time, or whether this interface could be grown. Other faces, endings or oxygen contents can give very different values."], "caution": "Some of these results are doubtful; see the notes after them.", "substrate": {"formula": "PbZrO3", "space_group": "Pbam", "lattice_lengths_A": [5.88, 11.804, 8.193], "face": "(100)", "cells_in_the_ending": 1, "outer_planes_before_relaxing": "O₂, Pb₂Zr₂ at 0.4 Å, O₆ at 1.7 Å, O₂ at 1.9 Å (the cut goes through a plane of Pb₃Zr₄O₃, and leaves it partly filled, with Pb₂Zr₂O)", "on_the_relaxed_bare_face": "each element's outermost atom lies at a depth of 0.0 Å for O, 0.6 Å for Zr and 0.8 Å for Pb", "hse06_gap_eV": 3.53, "r2scan_rvv10_gap_without_spin_orbit_coupling_eV": 3.12, "spin_orbit_coupling_included": true, "bare_ionisation_energy_eV": 5.62, "bare_electron_affinity_eV": 2.09}, "film": {"formula": "As2S3", "space_group": "P2_1/c", "lattice_lengths_A": [4.258, 9.609, 12.206], "face": "(010)", "cells_in_the_ending": 1, "outer_planes_before_relaxing": "S₂, As₂S at 0.9 Å, As₂S at 2.0 Å, S₂ at 2.7 Å", "on_the_relaxed_bare_face": "each element's outermost atom lies at a depth of 0.0 Å for S and 0.7 Å for As", "note": "The lattice lengths are the unstrained crystal's, and the bare levels the strained film's.", "hse06_gap_eV": 2.7, "r2scan_rvv10_gap_without_spin_orbit_coupling_eV": 2.06, "spin_orbit_coupling_included": true, "bare_ionisation_energy_eV": 6.32, "bare_electron_affinity_eV": 3.62}, "fit": "2 cells of As₂S₃(010) on 1 of PbZrO₃(100), with [100] along [001], in 96.7 Å² and 220 atoms; the film is strained by +2.9% and −3.8% in the plane and +0.1% along its normal", "values": {"valence_offset_eV": 0.28, "conduction_offset_eV": -0.55, "work_of_separation_J_per_m2": 0.47, "shortest_distance_across_A": 1.83, "interface_dipole_eV": 0.97, "alignment": "straddling (type I), with the lower conduction edge in As₂S₃ and the higher valence edge in As₂S₃"}, "standard_errors": {}, "definitions": {"valence_offset_eV": "The film's valence edge less the substrate's.", "conduction_offset_eV": "The film's conduction edge less the substrate's.", "work_of_separation_J_per_m2": "The energy to part the interface into two relaxed slabs, with the film still strained.", "shortest_distance_across_A": "The shortest distance between an atom of the substrate and one of the film.", "interface_dipole_eV": "How far joining raises the film's levels against the substrate's, from where a common vacuum level puts them."}, "search": ["the learned potential PET-MAD, with D3's dispersion, relaxed 32 placings of 2 pairs of endings, and has a work of separation of 0.51 J/m² for this one", "PbZrO₃ ends, before relaxing and in one cell of its face, in O₂, Pb₂Zr₂ at 0.4 Å, O₆ at 1.7 Å, O₂ at 1.9 Å (the cut goes through a plane of Pb₃Zr₄O₃, and leaves it partly filled, with Pb₂Zr₂O)", "As₂S₃ ends, before relaxing and in one cell of its face, in S₂, As₂S at 0.9 Å, As₂S at 2.0 Å, S₂ at 2.7 Å"], "other_endings": ["in the same DFT with PbZrO₃ ending in PbO₂, PbZr₂ at 0.4 Å, O₆ at 1.7 Å, O₂ at 1.9 Å (the cut goes through a plane of Pb₂Zr₄O₂, and leaves it partly filled, with PbZr₂O₂), which ranks 0.08 J/m² behind: valence offset +0.18 eV, conduction offset −0.65 eV, dipole +1.01 eV and work of separation 0.39 J/m², with a bare ionisation energy of 5.50 eV for PbZrO₃ and As–O nearest across (its joined cell's furthest atom, of O, moved 0.58 Å)"], "bonding": "shortest distance across 1.83 Å (As–O, the film's atom first); contacts within 1.17 times their covalent radii and 0.7 Å of both atoms' shortest: As–O 1.0 per nm² at 1.83 Å, S–Zr 4.1 per nm² at 2.97–3.04 Å", "structure": {"cell_A": [[8.193, 0.0, 0.0], [0.0, 11.804, 0.0], [0.0, 0.0, 53.76]], "symbols": "O O Zr Zr Pb Pb O O O O O O O O O Pb Pb O Zr Zr Zr Zr O Pb Pb O O O O O O O O O O Pb Pb O Zr Zr Zr Zr O Pb Pb O O O O O O O O O O Pb Pb O Zr Zr Zr Zr O Pb Pb O O O O O O O O O O Pb Pb O Zr Zr Zr Zr O Pb Pb O O O O O O O O O O Pb Pb O Zr Zr Zr Zr O Pb Pb O O O O O O O O O O Pb Pb O Zr Zr Zr Zr O Pb Pb O O O O O O O O O Pb Pb Zr Zr O O S S As As S S As As S S S S As As S S As As S S S S As As S S As As S S S S As As S S As As S S S S As As S S As As S S S S As As S S As As S S S S As As S S As As S S S S As As S S As As S S", "substrate_atoms": 140, "positions_from_the_learned_potential_A": [[0.01, 1.43, 6.8], [4.1, 1.38, 6.86], [2.07, 1.3, 7.41], [6.13, 1.26, 7.4], [8.16, 4.05, 7.55], [4.18, 4.57, 7.61], [1.9, 2.95, 8.42], [6.3, 2.93, 8.38], [5.84, 5.67, 8.58], [2.52, 5.72, 8.6], [6.1, 11.78, 8.77], [2.06, 11.71, 8.69], [6.6, 8.8, 8.88], [1.73, 8.58, 9.11], [0.02, 4.57, 9.77], [3.66, 7.38, 9.75], [8.13, 7.49, 8.26], [4.12, 3.99, 9.99], [6.16, 10.19, 10.16], [1.99, 10.26, 10.18], [6.13, 4.52, 10.25], [2.07, 4.44, 10.22], [4.07, 9.98, 10.33], [8.17, 1.46, 10.5], [4.15, 1.39, 10.54], [8.19, 10.74, 10.61], [6.38, 2.8, 11.44], [1.81, 2.85, 11.49], [2.43, 0.03, 11.65], [5.75, 0.02, 11.67], [2.3, 5.98, 11.53], [5.98, 5.85, 11.71], [1.86, 9.05, 11.94], [6.35, 9.03, 11.91], [0.0, 1.11, 12.83], [4.1, 10.35, 12.85], [0.0, 10.28, 12.89], [4.1, 1.86, 12.98], [2.05, 7.37, 13.08], [6.14, 7.37, 13.08], [2.05, 1.47, 13.18], [6.14, 1.47, 13.18], [4.1, 7.76, 13.28], [0.0, 4.38, 13.37], [4.1, 4.45, 13.41], [0.0, 7.01, 13.42], [1.79, 3.09, 14.42], [6.41, 3.09, 14.42], [5.75, 5.9, 14.6], [2.44, 5.9, 14.6], [5.96, 0.0, 14.6], [2.23, 0.0, 14.6], [6.41, 8.72, 14.78], [1.79, 8.72, 14.78], [0.0, 4.79, 15.77], [4.1, 7.35, 15.79], [0.0, 7.42, 15.83], [4.1, 4.04, 15.92], [6.14, 10.34, 16.02], [2.05, 10.34, 16.02], [6.14, 4.43, 16.12], [2.05, 4.43, 16.12], [4.1, 9.95, 16.22], [0.0, 1.52, 16.31], [4.1, 1.45, 16.35], [0.0, 10.69, 16.36], [6.41, 2.82, 17.36], [1.79, 2.82, 17.36], [2.44, 0.0, 17.54], [5.75, 0.0, 17.54], [2.23, 5.9, 17.54], [5.96, 5.9, 17.54], [1.79, 8.99, 17.72], [6.41, 8.99, 17.72], [0.0, 1.11, 18.71], [4.1, 10.35, 18.73], [0.0, 10.28, 18.77], [4.1, 1.86, 18.86], [2.05, 7.37, 18.96], [6.14, 7.37, 18.96], [2.05, 1.47, 19.06], [6.14, 1.47, 19.06], [4.1, 7.76, 19.16], [0.0, 4.38, 19.25], [4.1, 4.45, 19.29], [0.0, 7.01, 19.3], [1.79, 3.09, 20.3], [6.41, 3.09, 20.3], [5.75, 5.9, 20.48], [2.44, 5.9, 20.48], [5.96, 0.0, 20.48], [2.23, 0.0, 20.48], [6.41, 8.72, 20.66], [1.79, 8.72, 20.66], [0.0, 4.79, 21.65], [4.1, 7.35, 21.67], [0.0, 7.42, 21.71], [4.1, 4.04, 21.8], [6.14, 10.34, 21.9], [2.05, 10.34, 21.9], [6.14, 4.43, 22.0], [2.05, 4.43, 22.0], [4.1, 9.95, 22.1], [8.15, 1.51, 22.2], [4.04, 1.45, 22.26], [0.0, 10.63, 22.22], [6.47, 2.89, 23.3], [1.81, 2.76, 23.15], [2.42, 11.78, 23.41], [5.74, 0.0, 23.38], [2.3, 5.8, 23.55], [5.99, 5.95, 23.38], [1.87, 8.97, 23.59], [6.35, 9.04, 23.64], [8.17, 1.09, 24.5], [4.13, 10.36, 24.52], [0.0, 10.26, 24.61], [4.05, 1.78, 24.73], [2.07, 7.37, 24.88], [6.12, 7.34, 24.8], [1.97, 1.47, 24.93], [6.11, 1.52, 24.98], [4.14, 7.78, 25.11], [7.93, 4.26, 25.31], [3.58, 4.35, 25.42], [0.02, 7.22, 25.14], [1.74, 3.16, 25.97], [6.48, 2.95, 26.23], [6.03, 6.18, 26.53], [2.45, 6.06, 26.48], [6.17, 11.76, 26.34], [2.05, 0.02, 26.39], [6.52, 8.86, 26.64], [1.87, 8.84, 26.57], [4.12, 7.18, 27.52], [7.95, 7.16, 27.46], [6.18, 10.44, 27.7], [2.18, 10.4, 27.65], [4.17, 10.23, 27.95], [0.07, 10.39, 28.48], [2.15, 11.39, 46.96], [2.17, 6.13, 46.87], [3.62, 1.2, 46.25], [3.64, 4.51, 46.15], [4.4, 8.75, 45.99], [2.34, 2.85, 45.2], [5.68, 10.41, 45.0], [5.67, 7.14, 44.94], [4.2, 0.21, 44.31], [4.21, 5.5, 44.19], [4.02, 9.04, 42.17], [4.03, 2.53, 41.99], [2.57, 7.41, 41.41], [2.56, 4.12, 41.29], [5.88, 11.7, 41.18], [3.83, 5.8, 40.32], [4.61, 10.03, 40.2], [4.62, 1.49, 40.08], [6.07, 8.43, 39.49], [6.05, 3.14, 39.32], [2.05, 11.4, 37.36], [2.03, 6.08, 37.18], [3.49, 1.23, 36.6], [3.51, 4.48, 36.48], [4.28, 8.72, 36.37], [2.23, 2.82, 35.5], [5.55, 10.39, 35.39], [5.54, 7.12, 35.27], [4.09, 0.19, 34.69], [4.1, 5.48, 34.51], [3.94, 9.15, 32.7], [4.03, 2.5, 31.83], [2.49, 7.55, 31.95], [2.54, 4.22, 31.42], [5.89, 0.05, 30.37], [3.84, 6.0, 30.77], [4.37, 10.01, 30.56], [4.59, 1.94, 29.72], [6.0, 8.54, 30.03], [6.13, 3.6, 29.36], [6.25, 11.39, 46.96], [6.27, 6.13, 46.87], [7.72, 1.2, 46.25], [7.73, 4.51, 46.15], [0.31, 8.75, 45.99], [6.44, 2.85, 45.2], [1.59, 10.41, 45.0], [1.57, 7.14, 44.94], [0.11, 0.21, 44.31], [0.11, 5.5, 44.19], [8.12, 9.04, 42.17], [8.12, 2.53, 41.99], [6.67, 7.41, 41.41], [6.66, 4.12, 41.29], [1.78, 11.7, 41.18], [7.92, 5.8, 40.32], [0.51, 10.03, 40.2], [0.52, 1.49, 40.08], [1.98, 8.43, 39.49], [1.96, 3.14, 39.32], [6.15, 11.4, 37.36], [6.13, 6.08, 37.18], [7.59, 1.23, 36.6], [7.6, 4.48, 36.48], [0.18, 8.72, 36.37], [6.32, 2.82, 35.5], [1.46, 10.39, 35.39], [1.44, 7.12, 35.27], [8.19, 0.19, 34.69], [0.0, 5.48, 34.51], [8.15, 8.83, 32.88], [0.05, 2.4, 31.74], [6.73, 7.43, 32.12], [6.71, 4.1, 31.5], [2.0, 0.15, 30.15], [7.98, 5.91, 30.85], [0.32, 10.29, 30.29], [0.57, 1.97, 29.57], [1.76, 8.49, 29.93], [2.04, 3.69, 29.25]], "relaxed_positions_A": [[0.01, 1.43, 6.8], [4.1, 1.38, 6.86], [2.07, 1.3, 7.41], [6.13, 1.26, 7.4], [8.16, 4.05, 7.55], [4.18, 4.57, 7.61], [1.9, 2.95, 8.42], [6.3, 2.93, 8.38], [5.84, 5.67, 8.58], [2.52, 5.72, 8.6], [6.1, 11.78, 8.77], [2.06, 11.71, 8.69], [6.6, 8.8, 8.88], [1.73, 8.58, 9.11], [0.02, 4.57, 9.77], [3.66, 7.38, 9.75], [8.13, 7.49, 8.26], [4.12, 3.99, 9.99], [6.16, 10.19, 10.16], [1.99, 10.26, 10.18], [6.13, 4.52, 10.25], [2.07, 4.44, 10.22], [4.07, 9.98, 10.33], [8.17, 1.46, 10.5], [4.15, 1.39, 10.54], [8.19, 10.74, 10.61], [6.38, 2.8, 11.44], [1.81, 2.85, 11.49], [2.43, 0.03, 11.65], [5.75, 0.02, 11.67], [2.3, 5.98, 11.53], [5.98, 5.85, 11.71], [1.86, 9.05, 11.94], [6.35, 9.03, 11.91], [0.0, 1.11, 12.83], [4.1, 10.35, 12.85], [0.0, 10.28, 12.89], [4.1, 1.86, 12.98], [2.05, 7.37, 13.08], [6.14, 7.37, 13.08], [2.05, 1.47, 13.18], [6.14, 1.47, 13.18], [4.1, 7.76, 13.28], [0.0, 4.38, 13.37], [4.1, 4.45, 13.41], [0.0, 7.01, 13.42], [1.79, 3.09, 14.42], [6.41, 3.09, 14.42], [5.75, 5.9, 14.6], [2.44, 5.9, 14.6], [5.96, 0.0, 14.6], [2.23, 0.0, 14.6], [6.41, 8.72, 14.78], [1.79, 8.72, 14.78], [0.0, 4.79, 15.77], [4.1, 7.35, 15.79], [0.0, 7.42, 15.83], [4.1, 4.04, 15.92], [6.14, 10.34, 16.02], [2.05, 10.34, 16.02], [6.14, 4.43, 16.12], [2.05, 4.43, 16.12], [4.1, 9.95, 16.22], [0.0, 1.52, 16.31], [4.1, 1.45, 16.35], [0.0, 10.69, 16.36], [6.41, 2.82, 17.36], [1.79, 2.82, 17.36], [2.44, 0.0, 17.54], [5.75, 0.0, 17.54], [2.23, 5.9, 17.54], [5.96, 5.9, 17.54], [1.79, 8.99, 17.72], [6.41, 8.99, 17.72], [0.0, 1.11, 18.71], [4.1, 10.35, 18.73], [0.0, 10.28, 18.77], [4.1, 1.86, 18.86], [2.05, 7.37, 18.96], [6.14, 7.37, 18.96], [2.05, 1.47, 19.06], [6.14, 1.47, 19.06], [4.1, 7.76, 19.16], [0.0, 4.38, 19.25], [4.1, 4.45, 19.29], [0.0, 7.01, 19.3], [1.79, 3.09, 20.3], [6.41, 3.09, 20.3], [5.75, 5.9, 20.48], [2.44, 5.9, 20.48], [5.96, 0.0, 20.48], [2.23, 0.0, 20.48], [6.41, 8.72, 20.66], [1.79, 8.72, 20.66], [0.0, 4.79, 21.65], [4.1, 7.35, 21.67], [0.0, 7.42, 21.71], [4.1, 4.04, 21.8], [6.14, 10.34, 21.9], [2.05, 10.34, 21.9], [6.14, 4.43, 22.0], [2.05, 4.43, 22.0], [4.1, 9.95, 22.1], [8.16, 1.51, 22.2], [4.04, 1.43, 22.26], [0.0, 10.62, 22.25], [6.5, 2.91, 23.33], [1.8, 2.77, 23.16], [2.42, 11.79, 23.41], [5.75, 0.02, 23.38], [2.31, 5.8, 23.56], [5.99, 5.97, 23.36], [1.88, 8.98, 23.6], [6.33, 9.06, 23.66], [8.17, 1.06, 24.52], [4.13, 10.34, 24.51], [-0.0, 10.27, 24.62], [4.06, 1.81, 24.73], [2.06, 7.37, 24.87], [6.11, 7.34, 24.79], [1.98, 1.47, 24.94], [6.1, 1.52, 24.99], [4.13, 7.78, 25.11], [7.93, 4.24, 25.27], [3.56, 4.37, 25.38], [0.01, 7.26, 25.14], [1.73, 3.17, 25.97], [6.53, 2.93, 26.25], [6.02, 6.18, 26.52], [2.42, 6.07, 26.47], [6.13, 11.75, 26.35], [2.08, 0.04, 26.42], [6.49, 8.86, 26.66], [1.89, 8.86, 26.58], [4.12, 7.18, 27.5], [7.94, 7.14, 27.45], [6.18, 10.44, 27.72], [2.18, 10.41, 27.66], [4.18, 10.23, 28.08], [0.07, 10.4, 28.48], [2.01, 11.36, 46.93], [2.03, 6.1, 46.83], [3.48, 1.17, 46.21], [3.5, 4.48, 46.11], [4.27, 8.72, 45.95], [2.2, 2.81, 45.17], [5.54, 10.38, 44.96], [5.53, 7.11, 44.9], [4.06, 0.18, 44.27], [4.07, 5.47, 44.15], [3.88, 9.01, 42.14], [3.89, 2.5, 41.96], [2.43, 7.37, 41.38], [2.43, 4.09, 41.25], [5.74, 11.67, 41.15], [3.69, 5.77, 40.28], [4.47, 10.0, 40.16], [4.48, 1.46, 40.04], [5.93, 8.4, 39.46], [5.92, 3.1, 39.28], [1.91, 11.37, 37.32], [1.9, 6.04, 37.14], [3.35, 1.2, 36.56], [3.37, 4.45, 36.44], [4.14, 8.68, 36.33], [2.09, 2.79, 35.46], [5.41, 10.36, 35.36], [5.4, 7.09, 35.23], [3.96, 0.16, 34.65], [3.96, 5.45, 34.47], [3.95, 9.11, 32.68], [4.03, 2.5, 31.8], [2.5, 7.55, 31.93], [2.54, 4.21, 31.41], [5.89, 0.06, 30.39], [3.85, 5.99, 30.74], [4.36, 10.02, 30.51], [4.59, 1.93, 29.69], [6.0, 8.52, 30.0], [6.13, 3.59, 29.32], [6.11, 11.36, 46.93], [6.13, 6.1, 46.83], [7.58, 1.17, 46.21], [7.59, 4.48, 46.11], [0.17, 8.72, 45.95], [6.3, 2.81, 45.17], [1.45, 10.38, 44.96], [1.44, 7.11, 44.9], [-0.03, 0.18, 44.27], [-0.02, 5.47, 44.15], [7.98, 9.01, 42.14], [7.99, 2.5, 41.96], [6.53, 7.37, 41.38], [6.52, 4.09, 41.25], [1.64, 11.67, 41.15], [7.79, 5.77, 40.28], [0.38, 10.0, 40.16], [0.38, 1.46, 40.04], [1.84, 8.4, 39.46], [1.82, 3.1, 39.28], [6.01, 11.37, 37.32], [5.99, 6.04, 37.14], [7.45, 1.2, 36.56], [7.46, 4.45, 36.44], [0.05, 8.68, 36.33], [6.18, 2.79, 35.46], [1.32, 10.36, 35.36], [1.3, 7.09, 35.23], [8.05, 0.16, 34.65], [-0.14, 5.45, 34.47], [8.16, 8.83, 32.84], [0.02, 2.41, 31.73], [6.74, 7.43, 32.08], [6.7, 4.11, 31.47], [1.99, 0.16, 30.19], [7.98, 5.91, 30.79], [0.32, 10.27, 30.29], [0.55, 1.96, 29.57], [1.78, 8.49, 29.9], [2.02, 3.67, 29.25]], "largest_force_eV_per_A": 0.049}, "notes_on_the_results": {"warnings": ["PbZrO₃'s bare levels, and so the dipole, are those of its partly filled plane, and may be far from a real surface's. So may the line-up, where the crystals hardly bond.", "The joined cell has rearranged, moving an atom of S in As₂S₃ by 1.4 Å, and another search could end elsewhere."]}, "run_times": ["structure search with the learned potential PET-MAD and D3 (220 atoms): 1,481 s on 16 vCPUs (AMD EPYC).", "r²SCAN+rVV10 potentials and edges of a bulk crystal in our DFT code, 2 runs (20 to 40 atoms): 8 to 16 s each on 16 vCPUs (AMD EPYC, Intel Xeon).", "HSE06 band edges of a bulk crystal in our DFT code (40 atoms): 50 s on 60 vCPUs (AMD EPYC).", "HSE06 band edges of a bulk crystal in our DFT code (20 atoms): 20 s on 16 vCPUs (AMD EPYC).", "r²SCAN+rVV10 relaxation of a slab in our DFT code, 5 runs (80 to 220 atoms): 134 to 1,749 s each on 16 vCPUs (AMD EPYC).", "r²SCAN+rVV10 single point of a slab in our DFT code, 5 runs (80 to 220 atoms): 48 to 442 s each on 16 vCPUs (AMD EPYC)."]}